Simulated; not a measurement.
{"material": "Pm-3m LaAlO₃(110) on F-43m GaP(110)", "family": "junctions of semiconductors and insulators", "design": {"substrate": "GaP", "film": "LaAlO3 Pm-3m", "fit": 1}, "method": "One abrupt interface between two stoichiometric slabs in vacuum, at 0 K, with the film strained to the substrate. Indices are on the axes of each space group's standard setting. Each crystal was relaxed beforehand in r²SCAN+rVV10 in VASP. The learned potential PET-MAD ranked its faces and endings, and with D3 chose the arrangement, and but for magnetic metals and some other magnets set the film's thinning and inner displacements and each slab's far face, which DFT holds as they are. r²SCAN+rVV10 in our DFT code (PAW, 480 eV, dipole correction) relaxed up to 6 Å on each side of the interface, and the same atoms of each slab alone, for up to three pairs of endings. The values are those of the pair with the highest work of separation less the cost of its two cuts, which is the potential's less what the bare slabs gain in DFT. Band edges are those of the unstrained bulk crystals in HSE06, plus any spin–orbit shift from r²SCAN in VASP, lined up by the atoms' potentials in each slab's middle, and followed to the interface along any field there.", "check_against_measurements": {"summary": "The valence offsets were compared with published measurements on 103 pairs, whatever face was measured, and the conduction offsets on 40, many of them derived from measured gaps. They were 0.91 and 0.93 eV off (root mean square). Half of the valence offsets were within 0.38 eV, but 19 missed by over 1 eV, and the worst by 3.9 eV. Sorted afterwards, those with a face that is said to be made neutral by a partly filled plane, or with a warning of a field, did no better than predicting no change, and those with a gap of over 6 eV were about 1.2 eV off. The work and the dipole are unchecked. About a fifth of the library was added after this comparison: most of its magnets, ordered alloys and semimetals, every crystal of over 24 atoms, and those with Pr, Nd or a noble gas.", "properties": {"valence offset": {"bar": "missed, with a mean error in a change of 0.92 eV, against a bar of 0.35 and 1.76 for predicting no change", "least_change_taken_as_resolved": "0.95 eV"}, "conduction offset": {"bar": "missed, with a mean error in a change of 0.70 eV, against a bar of 0.35 and 1.42 for predicting no change", "least_change_taken_as_resolved": "0.95 eV"}}}, "known_limit": "Our DFT code often warns that a k-mesh, which is shifted off Γ, lacks the crystal's symmetry. For 107 bulk crystals with that warning, the HSE06 gaps were within 0.1 eV of VASP's. Its effect on the slabs is untested.", "warnings": ["Nothing tests how far the two crystals would react in time, or whether this interface could be grown. Other faces, endings or oxygen contents can give very different values."], "caution": "Some of these results are doubtful; see the notes after them.", "substrate": {"formula": "GaP", "space_group": "F-43m", "lattice_lengths_A": [5.434, 5.434, 5.434], "face": "(110)", "cells_in_the_ending": 1, "outer_planes_before_relaxing": "GaP, GaP at 1.9 Å", "on_the_relaxed_bare_face": "each element's outermost atom lies at a depth of 0.0 Å for P and 0.6 Å for Ga", "hse06_gap_eV": 2.21, "r2scan_rvv10_gap_without_spin_orbit_coupling_eV": 1.79, "spin_orbit_coupling_included": true, "bare_ionisation_energy_eV": 5.75, "bare_electron_affinity_eV": 3.54}, "film": {"formula": "LaAlO3", "space_group": "Pm-3m", "lattice_lengths_A": [3.775, 3.775, 3.775], "face": "(110)", "cells_in_the_ending": 1, "outer_planes_before_relaxing": "O, LaAlO at 1.3 Å, O₂ at 2.7 Å (the cut goes through a plane of O₂, and leaves it partly filled, with O)", "on_the_relaxed_bare_face": "each element's outermost atom lies at a depth of 0.0 Å for O, 0.9 Å for La and 1.1 Å for Al", "note": "The lattice lengths are the unstrained crystal's, and the bare levels the strained film's.", "hse06_gap_eV": 4.87, "r2scan_rvv10_gap_without_spin_orbit_coupling_eV": 4.0, "spin_orbit_coupling_included": true, "bare_ionisation_energy_eV": 7.29, "bare_electron_affinity_eV": 2.43}, "fit": "1 cell of LaAlO₃(110) on 1 of GaP(110), with [001] along [1-10], in 20.9 Å² and 55 atoms; the film is strained by +1.8% and +1.8% in the plane and −0.7% along its normal", "values": {"valence_offset_eV": -3.41, "conduction_offset_eV": -0.75, "work_of_separation_J_per_m2": 1.62, "shortest_distance_across_A": 1.96, "interface_dipole_eV": -1.86, "alignment": "staggered (type II), with the lower conduction edge in LaAlO₃ and the higher valence edge in GaP"}, "standard_errors": {}, "definitions": {"valence_offset_eV": "The film's valence edge less the substrate's.", "conduction_offset_eV": "The film's conduction edge less the substrate's.", "work_of_separation_J_per_m2": "The energy to part the interface into two relaxed slabs, with the film still strained.", "shortest_distance_across_A": "The shortest distance between an atom of the substrate and one of the film.", "interface_dipole_eV": "How far joining raises the film's levels against the substrate's, from where a common vacuum level puts them."}, "search": ["the learned potential PET-MAD, with D3's dispersion, relaxed 32 placings, and has a work of separation of 1.68 J/m² for this one", "GaP ends, before relaxing and in one cell of its face, in GaP, GaP at 1.9 Å", "LaAlO₃ ends, before relaxing and in one cell of its face, in O, LaAlO at 1.3 Å, O₂ at 2.7 Å (the cut goes through a plane of O₂, and leaves it partly filled, with O)"], "other_endings": [], "bonding": "shortest distance across 1.96 Å (O–Ga, the film's atom first); contacts within 1.17 times their covalent radii and 0.7 Å of both atoms' shortest: O–Ga 4.8 per nm² at 1.96 Å, La–P 4.8 per nm² at 3.08 Å", "structure": {"cell_A": [[3.843, 0.0, 0.0], [0.0, 5.434, 0.0], [0.0, 0.0, 50.4]], "symbols": "Ga P Ga P Ga P Ga P Ga P Ga P Ga P Ga P Ga P Ga P O La Al O O O La Al O O O La Al O O O La Al O O O La Al O O O La Al O O O La Al O O", "substrate_atoms": 20, "positions_from_the_learned_potential_A": [[1.92, 2.34, 7.26], [3.84, 1.2, 6.66], [3.84, 0.0, 8.71], [1.92, 4.08, 8.79], [1.92, 2.7, 10.72], [3.84, 1.34, 10.68], [0.0, 0.0, 12.62], [1.92, 4.08, 12.62], [1.92, 2.72, 14.54], [0.0, 1.36, 14.54], [0.0, 0.0, 16.46], [1.92, 4.08, 16.46], [1.92, 2.72, 18.38], [0.0, 1.36, 18.38], [0.0, 5.43, 20.3], [1.92, 4.07, 20.3], [1.92, 2.73, 22.25], [3.84, 1.37, 22.2], [0.0, 5.35, 24.02], [1.93, 3.98, 24.21], [0.01, 1.35, 43.74], [1.93, 2.31, 42.81], [0.01, 5.29, 42.67], [1.93, 5.04, 42.79], [0.01, 3.68, 41.61], [0.01, 0.92, 41.21], [1.93, 5.09, 40.09], [0.01, 2.41, 40.1], [1.93, 2.44, 40.11], [0.01, 1.15, 38.68], [0.01, 3.84, 38.85], [1.93, 2.41, 37.45], [0.01, 5.13, 37.45], [1.93, 5.13, 37.45], [0.01, 3.77, 36.12], [0.01, 1.05, 36.12], [1.93, 5.13, 34.8], [0.01, 2.41, 34.8], [1.93, 2.41, 34.8], [0.01, 1.05, 33.47], [0.01, 3.77, 33.47], [1.93, 2.41, 32.15], [0.01, 5.13, 32.15], [1.93, 5.13, 32.15], [0.01, 3.84, 30.72], [0.01, 1.12, 30.88], [1.92, 5.16, 29.57], [0.01, 2.4, 29.47], [1.93, 2.42, 29.48], [0.01, 0.91, 28.34], [0.01, 3.49, 27.85], [1.92, 2.2, 26.76], [0.01, 5.12, 27.02], [1.93, 5.09, 27.09], [0.01, 0.93, 25.67]], "relaxed_positions_A": [[1.92, 2.34, 7.26], [3.84, 1.2, 6.66], [3.84, 0.0, 8.71], [1.92, 4.08, 8.79], [1.92, 2.7, 10.72], [3.84, 1.34, 10.68], [0.0, 0.0, 12.62], [1.92, 4.08, 12.62], [1.92, 2.72, 14.54], [0.0, 1.36, 14.54], [0.0, 0.0, 16.46], [1.92, 4.08, 16.46], [1.92, 2.72, 18.38], [0.0, 1.36, 18.38], [-0.0, 5.43, 20.3], [1.92, 4.07, 20.31], [1.92, 2.74, 22.26], [3.84, 1.38, 22.22], [0.0, 5.37, 24.04], [1.92, 3.99, 24.24], [0.0, 1.35, 43.77], [1.93, 2.31, 42.83], [0.01, 5.28, 42.7], [1.93, 5.03, 42.82], [0.01, 3.68, 41.64], [0.01, 0.92, 41.24], [1.92, 5.09, 40.11], [0.01, 2.41, 40.13], [1.93, 2.44, 40.14], [0.01, 1.14, 38.71], [0.01, 3.84, 38.88], [1.93, 2.41, 37.48], [0.0, 5.13, 37.48], [1.93, 5.13, 37.48], [0.0, 3.77, 36.15], [0.0, 1.05, 36.15], [1.93, 5.13, 34.83], [0.0, 2.41, 34.83], [1.93, 2.41, 34.83], [0.0, 1.05, 33.5], [0.0, 3.77, 33.5], [1.93, 2.41, 32.18], [0.0, 5.13, 32.18], [1.93, 5.13, 32.18], [0.0, 3.85, 30.75], [0.01, 1.13, 30.93], [1.92, 5.13, 29.57], [0.0, 2.39, 29.5], [1.93, 2.43, 29.53], [0.0, 0.9, 28.38], [0.0, 3.51, 27.89], [1.93, 2.22, 26.76], [0.0, 5.14, 27.04], [1.93, 5.1, 27.11], [0.0, 0.96, 25.71]], "largest_force_eV_per_A": 0.028}, "notes_on_the_results": {"warnings": ["LaAlO₃'s bare levels, and so the dipole, are those of its partly filled plane, and may be far from a real surface's. So may the line-up, where the crystals hardly bond."]}, "run_times": ["structure search with the learned potential PET-MAD and D3 (55 atoms): 133 s on 16 vCPUs (AMD EPYC).", "r²SCAN+rVV10 potentials and edges of a bulk crystal in our DFT code, 2 runs (2 to 5 atoms): 3 to 4 s each on 16 vCPUs (AMD EPYC).", "HSE06 band edges of a bulk crystal in our DFT code, 2 runs (2 to 5 atoms): 5 to 8 s each on 16 vCPUs (AMD EPYC, Intel Xeon).", "r²SCAN+rVV10 relaxation of a slab in our DFT code, 3 runs (20 to 55 atoms): 16 to 123 s each on 16 vCPUs (AMD EPYC).", "r²SCAN+rVV10 single point of a slab in our DFT code, 3 runs (20 to 55 atoms): 14 to 31 s each on 16 vCPUs (AMD EPYC, Intel Xeon)."]}